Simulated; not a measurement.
{"reaction": "RhF5I + HI → RhF4I2 + HF", "what": "Protolysis in the gas: the I of HI takes the place of F on Rh, and that leaves with its H.", "about": "One reaction of two uncharged molecules in the gas. The first is a precursor for atomic layer or chemical vapour deposition, a fragment of one or the product of its earlier exchanges, and the other a co-reactant, etchant, by-product or radical that it may meet. Such reactions run where doses overlap, and are only analogues of those on a surface. The reaction was listed by rule, so the same pair may react faster in another way, and its molecules may never have been made. Each is taken as a monomer, though some, such as BH3 and many of Al's, dimerise. Formulas show which atoms are joined, and no multiple bonds.", "method": {"program": "PySCF 2.15.1, in Gaussian basis sets with density fitting. Elements beyond Kr have scalar-relativistic core potentials, and lighter ones no relativity.", "search": "The learned potential OrbMol-v2 searched each molecule's shapes, conformers and spins. It sought the path from random guesses with the bonds half made, and by drawing the free molecules together, and followed each saddle down on both sides. Isomers of one complex are taken to interconvert freely.", "structures": "The lowest few forms of each molecule and the lowest path's saddles were relaxed in ωB97X-D3(BJ), in def2-TZVP with def2-SVP on C and H. So were that path's intermediates, and the reactants' complex and the deepest one where the potential binds them by over 34 kJ/mol, in one whole spin. That functional also gave the harmonic vibrations (by finite differences), the dipoles, the Mayer bond orders and the Hirshfeld charges, whose free atoms are spherical, spin-restricted Hartree–Fock ones.", "energies": "Single points on those structures in def2-TZVPD, with no counterpoise correction. ωB97M-V is the main method, and each molecule has the spin that is lowest in it. Open shells are unrestricted, and so is a singlet saddle, pair's complex or molecule with a partly filled d shell, where ωB97X-D3(BJ) finds that lower. Those states were tested for stability only in that functional, from which the others start. The d⁰ molecules of Cr, Ru and Os were tested too, unless a doubt says otherwise, but are taken as open shells only where all four functionals prefer that by 8 kJ/mol or more, since exact exchange favours it. Other singlet molecules are restricted and untested. r²SCAN has no exact exchange, and usually puts barriers too low. Spin–orbit coupling is left out, but for the levels of free O, OH and halogen atoms, which are from separate first-order PBE0 runs in our DFT code.", "thermal_terms": "Ideal gases at 1 bar, of rigid rotors with unscaled harmonic vibrations, each in one conformer. The entropy of modes under about 100 cm⁻¹ is damped by Grimme's formula. All the methods share these terms.", "rates": "Transition-state theory from the free reactants over each saddle, with Eckart's tunnelling. That is in series with their meeting, as hard spheres 5 Å across, and with the products' parting, by detailed balance with such a meeting (or for a single product, with its falling apart at kT/h). They're forward rates, in the limit of high pressure, with any complex in a steady state. An error of 10 kJ/mol changes one eightfold at 300 °C. The shared entropies' error can be tenfold too, and isn't in the spread."}, "known_errors": ["Against measurements on small molecules, ωB97M-V missed three of our five marks. Its reaction enthalpies are off by 7 kJ/mol on average (8%) in 27 cases with no transition metal, which passed, and by 20 (24%) in 14 with one, which missed. Its 16 rates of abstraction are off threefold on average, which passed. Its 12 other rates are off twentyfold, and their changes between like cases by 106%, which missed. The worst are its only two of transition metals: Ti(NMe2)4 with NH3 is ten million times too slow, for no known reason, and Fe(CO)4 with H2, which changes spin, 20,000 times too fast. Its 20 activation energies are off by 7 kJ/mol (42%), which missed. In that order CCSD(T), which lacks that Ti case, is off by 6%, 16%, elevenfold, eightfold and 21%. Four more cases have no calculated rate. Nearly all the rates are of silanes and germanes, and none is of Mo, W, Ru, Rh or Ir, nor of an exchange between centres, a silylation, an addition to an oxo or a transfer of O.", "In 47 random cases with a rate, most of them small, a separate search from other random starts gave one over ten times higher in 1 (2%), by 300,000 times, and over ten times lower in 2.", "DFT refines only the potential's lowest saddle for a stage, unless that fails. "], "molecules": {"RhF5I": {"spin": "doublet", "other_spins_over_it_kJ_mol": {"quartet": {"ωB97M-V": 0.1, "PW6B95-D3(BJ)": -0.7, "PBE0-D3(BJ)": -1.1, "r²SCAN-D4": -15.2}}, "reacting_bonds": ["Rh–F 1.82 Å, order 0.87"], "charges_e": ["Rh +0.81"], "dipole_D": 6.47, "symmetry_number": 4}, "HI": {"spin": "singlet", "reacting_bonds": ["H–I 1.61 Å, order 0.99"], "dipole_D": 0.51, "symmetry_number": 1}, "RhF4I2": {"spin": "quartet", "reacting_bonds": ["Rh–I 2.57 Å, order 0.69"], "charges_e": ["Rh +0.55"], "dipole_D": 0.02, "symmetry_number": 8}, "HF": {"spin": "singlet", "reacting_bonds": ["H–F 0.93 Å, order 0.97"], "dipole_D": 1.9, "symmetry_number": 1}}, "reaction_enthalpy_at_298_K_kJ_mol": {"ωB97M-V": -175.6, "PW6B95-D3(BJ)": -162.9, "PBE0-D3(BJ)": -152.6, "r²SCAN-D4": -147.6, "range": "28.0 kJ/mol, 18% of their mean size", "signs": "agree"}, "of_which_zero_point_kJ_mol": 3.5, "reaction_entropy_at_298_K_J_mol_K": 3.2, "ωB97M-V_reaction_free_energy_at_1_bar_kJ_mol": {"100 °C": -176.4, "200 °C": -176.2, "300 °C": -175.8, "400 °C": -175.5}, "paths": [{"whole_spin": "doublet", "tries": 240, "path": "None was found, which doesn't show that the reaction is slow.", "lowest_complexes_found": [{"what": "the products' complex", "enthalpy_over_the_free_reactants_at_298_K_kJ_mol": {"ωB97M-V": -241.2, "PW6B95-D3(BJ)": -224.8, "PBE0-D3(BJ)": -217.2, "r²SCAN-D4": -185.8, "range": "55.4 kJ/mol, 26% of their mean size", "signs": "agree"}, "entropy_at_298_K_J_mol_K": -125.8, "parting": ["Rh–F 3.40 Å, order 0.00", "H–I 4.61 Å, order 0.00"], "forming": ["Rh–I 2.61 Å, order 0.65", "H–F 0.99 Å, order 0.78"], "other_bonds_between_the_two": ["F–H 1.41 Å, order 0.19", "I–I 5.19 Å, order 0.14"], "charge_on_the_first_reactants_atoms_e": -0.49, "spin_on_them": 0.04}, {"what": "the reactants' complex", "enthalpy_over_the_free_reactants_at_298_K_kJ_mol": {"ωB97M-V": -84.8, "PW6B95-D3(BJ)": -71.1, "PBE0-D3(BJ)": -57.7, "r²SCAN-D4": -46.8, "range": "38.0 kJ/mol, 58% of their mean size", "signs": "agree"}, "entropy_at_298_K_J_mol_K": -120.0, "parting": ["Rh–F 1.99 Å, order 0.40", "H–I 1.62 Å, order 0.96"], "forming": ["Rh–I 3.46 Å, order 0.00", "H–F 2.61 Å, order 0.00"], "other_bonds_between_the_two": ["F–I 2.61 Å, order 0.12", "F–I 2.35 Å, order 0.37"], "charge_on_the_first_reactants_atoms_e": -0.48, "spin_on_them": 0.29}]}, {"whole_spin": "quartet", "tries": 216, "path": "The lowest found. A lower one may exist.", "stages": [{"saddle_between": "the reactants' complex and the products' complex, by descents in DFT", "imaginary_mode_cm-1": "716i", "enthalpy_over_the_free_reactants_at_298_K_kJ_mol": {"ωB97M-V": -107.5, "PW6B95-D3(BJ)": -96.4, "PBE0-D3(BJ)": -85.3, "r²SCAN-D4": -54.4, "range": "53.1 kJ/mol, 62% of their mean size", "signs": "agree"}, "of_which_zero_point_kJ_mol": -0.1, "entropy_at_298_K_J_mol_K": -128.6, "parting": ["Rh–F 1.92 Å, order 0.62", "H–I 1.71 Å, order 0.76"], "forming": ["Rh–I 2.59 Å, order 0.82", "H–F 1.51 Å, order 0.15"], "charge_on_the_first_reactants_atoms_e": -0.27, "spin_on_them": 3.02, "structure_Å": "Rh 0.00 0.00 0.00; F 0.69 0.44 -1.75; F 1.60 0.60 0.74; F -1.59 -0.56 -0.79; F -0.70 1.86 0.08; F -0.66 -0.47 1.74; I 0.25 2.86 -1.85; I 0.78 -2.46 0.22; H -0.08 -1.85 1.57"}]}], "rates": {"whole_spin": "quartet", "caution": "Some of these results are doubtful; see the notes after them.", "°C": [100, 200, 300, 400], "log10_rate_constant_cm3_per_molecule_and_s": {"ωB97M-V": [-9.6, -9.6, -9.5, -9.5], "PW6B95-D3(BJ)": [-9.6, -9.6, -9.5, -9.5], "PBE0-D3(BJ)": [-9.6, -9.6, -9.5, -9.5], "r²SCAN-D4": [-9.6, -9.6, -9.6, -9.6], "range": [0.0, 0.0, 0.1, 0.1]}, "ωB97M-V_log10_chance_per_collision": [0.0, 0.0, 0.0, 0.0], "ωB97M-V_limited_at_300_°C_by": "the reactants' meeting, so this is only a ceiling, and the need to line up can make the real rate far lower", "ωB97M-V_tunnelling_factor_at_the_highest_saddle": [1.0, 1.0, 1.0, 1.0], "notes_on_the_results": {"caution": ["The doublet path has no rate, and may lie lower."]}}, "doubts": ["Some of these results are doubtful; see the notes after them."], "notes_on_the_results": {"doubts": ["RhF5I mixes spins (⟨S²⟩ is 1.77 in ωB97M-V, for 0.75), so one determinant describes it poorly, and nothing was projected out.", "RhF5I is lower as a quartet in r²SCAN-D4 (15 kJ/mol), but every method's values are for the doublet.", "In ωB97X-D3(BJ) RhF4I2 has a doublet form at least 104 kJ/mol lower, in which a new F–I bond has formed and a new I–I bond has formed and a ligand has left the Rh, so it may not last.", "A complex mixes spins (⟨S²⟩ is 1.77 in ωB97M-V, for 0.75), so one determinant describes it poorly, and nothing was projected out.", "A complex mixes spins (⟨S²⟩ is 1.76 in ωB97M-V, for 0.75), so one determinant describes it poorly, and nothing was projected out.", "The rate is the quartet path's, which the reactants in their lowest spins can reach only by a change of spin. That crossing wasn't calculated, and can make it far slower.", "Only one of the two searches found the lowest saddle, and it found no other near it. So this pair's saddles are easily missed, and a far lower one may exist.", "Its highest saddle lies below the free reactants in electronic energy, where transition-state theory overstates the rate. No barrier was sought on the way into the complex before it.", "The doublet path has no rate, and may lie lower."]}, "run_times": ["search over shapes, conformers and spins, with the learned potential OrbMol-v2, 4 runs (2 to 7 atoms): 7 to 30 s each on 4 vCPUs (AMD EPYC, Intel Xeon).", "ωB97X-D3(BJ) relaxations and vibrations, and single points in four functionals, in PySCF, 2 runs (7 atoms): 8,356 to 10,880 s each on 16 vCPUs (AMD EPYC).", "ωB97X-D3(BJ) relaxations and vibrations, and single points in four functionals, in PySCF, 2 runs (2 atoms): 10 to 11 s each on 4 vCPUs (AMD EPYC).", "search for a reaction's path, with the learned potential OrbMol-v2, 4 runs (9 atoms): 169 to 255 s each on 16 vCPUs (AMD EPYC, Intel Xeon).", "ωB97X-D3(BJ) relaxation of a complex, its vibrations, and single points in four functionals, in PySCF, 2 runs (9 atoms): 4,366 to 5,480 s each on 16 vCPUs (AMD EPYC).", "ωB97X-D3(BJ) saddle search and vibrations, and single points in four functionals, in PySCF (9 atoms): 4,249 s on 16 vCPUs (AMD EPYC)."]}